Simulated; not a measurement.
{"series": "Diffusion of O in place of N, with one N vacancy, along grain boundaries of TiN (rock salt)", "what_changes": "the boundary", "about": "These values are gathered from the members' own records, and the series may have further members that aren't given here. A pair of members is compared in the methods that have both. The methods disagree on it if two put it in opposite orders, each by more than any stated margin, and it's otherwise too close to tell if one is within that margin. Signs are counted likewise. A percentage is null where the mean size is within the margin. Agreement between methods doesn't show that they're right.", "quantities": [{"quantity": "migration barrier in the easiest direction, in eV", "methods_and_checks": ["r²SCAN forms and saddles in the DFT code, from a learned potential's search, with the other methods as single points on those structures, scaled to their own lattices. They're at 0 K, with one defect in a small periodic cell. Each migration barrier counts from the lowest state in its own cell, so a boundary that binds the mover can have a higher one than the crystal and still carry more. A migration barrier leaves out the cost of forming the defect. No antisites were sought. Too few measurements could be compared to pass or fail our migration barriers in conducting compounds. The mean error of r²SCAN was 1.56 eV for 3 loosely measured activation energies of guests in films of TiN (205% of their size, with all of ours too high). Such measurements disagree widely, and a film may have open gaps between its grains."], "members": [{"member": "Σ3 (111)[1-10] symmetric tilt boundary", "r²SCAN": 3.09, "PBEsol": 3.15, "RPBE": 2.77}, {"member": "Σ5 (210)[001] symmetric tilt boundary", "r²SCAN": 2.42, "PBEsol": 2.4, "RPBE": 2.33}, {"member": "Σ5 (310)[001] symmetric tilt boundary", "r²SCAN": 2.75, "PBEsol": 2.69, "RPBE": 2.31}, {"member": "Σ13 (320)[001] symmetric tilt boundary", "r²SCAN": 2.66, "PBEsol": 2.59, "RPBE": 2.29}, {"member": "Σ17 (410)[001] symmetric tilt boundary", "r²SCAN": 2.46, "PBEsol": 2.66, "RPBE": 2.44}, {"member": "Σ13 (510)[001] symmetric tilt boundary", "r²SCAN": 2.19, "PBEsol": 2.37, "RPBE": 2.23}, {"member": "Σ5 (001) twist boundary", "r²SCAN": 2.58, "PBEsol": 2.49, "RPBE": 2.48}, {"member": "Σ3 (112)[1-10] symmetric tilt boundary", "r²SCAN": 2.63, "PBEsol": 2.67, "RPBE": 2.33}, {"member": "Σ9 (221)[1-10] symmetric tilt boundary", "r²SCAN": 2.13, "PBEsol": 2.26, "RPBE": 1.75}, {"member": "Σ7 (321)[-111] symmetric tilt boundary", "r²SCAN": 2.93, "PBEsol": 3.16, "RPBE": 2.49}, {"member": "Σ11 (113)[1-10] symmetric tilt boundary", "r²SCAN": 2.17, "PBEsol": 2.1, "RPBE": 1.93}], "agreement": {"margin": 0.05, "all methods": {"on_each_member's_sign": {"agree": 11, "disagree": 0}, "on_each_pair's_order": {"agree": 35, "disagree": 8, "too_close_to_tell": 12}}, "PBEsol against r²SCAN": {"on_each_member's_sign": {"agree": 11, "disagree": 0}, "on_each_pair's_order": {"agree": 43, "disagree": 2, "too_close_to_tell": 10}, "mean_difference": 0.0482, "mean_absolute_difference_as_percent_of_the_mean_size": 4.1, "mean_absolute_difference_in_changes_between_members_as_percent_of_their_mean_size": 38.2}, "RPBE against r²SCAN": {"on_each_member's_sign": {"agree": 11, "disagree": 0}, "on_each_pair's_order": {"agree": 37, "disagree": 5, "too_close_to_tell": 13}, "mean_difference": -0.242, "mean_absolute_difference_as_percent_of_the_mean_size": 9.8, "mean_absolute_difference_in_changes_between_members_as_percent_of_their_mean_size": 54.8}}}, {"quantity": "segregation energy of the lowest state, in eV (negative where it's bound)", "methods_and_checks": ["r²SCAN forms and saddles in the DFT code, from a learned potential's search, with the other methods as single points on those structures, scaled to their own lattices. They're at 0 K, with one defect in a small periodic cell. Each migration barrier counts from the lowest state in its own cell, so a boundary that binds the mover can have a higher one than the crystal and still carry more. A migration barrier leaves out the cost of forming the defect. No antisites were sought. Too few measurements could be compared to pass or fail our migration barriers in conducting compounds. The mean error of r²SCAN was 1.56 eV for 3 loosely measured activation energies of guests in films of TiN (205% of their size, with all of ours too high). Such measurements disagree widely, and a film may have open gaps between its grains."], "members": [{"member": "Σ3 (111)[1-10] symmetric tilt boundary", "r²SCAN": -0.22, "PBEsol": -0.17, "RPBE": -0.16}, {"member": "Σ5 (210)[001] symmetric tilt boundary", "r²SCAN": -0.31, "PBEsol": -0.37, "RPBE": -0.3}, {"member": "Σ5 (310)[001] symmetric tilt boundary", "r²SCAN": -1.0, "PBEsol": -1.04, "RPBE": -0.9}, {"member": "Σ13 (320)[001] symmetric tilt boundary", "r²SCAN": -0.98, "PBEsol": -1.02, "RPBE": -0.77}, {"member": "Σ17 (410)[001] symmetric tilt boundary", "r²SCAN": -0.28, "PBEsol": -0.33, "RPBE": -0.08}, {"member": "Σ13 (510)[001] symmetric tilt boundary", "r²SCAN": -0.51, "PBEsol": -0.54, "RPBE": -0.4}, {"member": "Σ5 (001) twist boundary", "r²SCAN": -1.83, "PBEsol": -1.75, "RPBE": -1.62}, {"member": "Σ3 (112)[1-10] symmetric tilt boundary", "r²SCAN": -1.15, "PBEsol": -1.14, "RPBE": -0.97}, {"member": "Σ9 (221)[1-10] symmetric tilt boundary", "r²SCAN": -0.93, "PBEsol": -0.89, "RPBE": -0.66}, {"member": "Σ7 (321)[-111] symmetric tilt boundary", "r²SCAN": -1.14, "PBEsol": -1.24, "RPBE": -0.95}, {"member": "Σ11 (113)[1-10] symmetric tilt boundary", "r²SCAN": -0.89, "PBEsol": -0.97, "RPBE": -0.65}], "agreement": {"margin": 0.05, "all methods": {"on_each_member's_sign": {"agree": 11, "disagree": 0}, "on_each_pair's_order": {"agree": 47, "disagree": 1, "too_close_to_tell": 7}}, "PBEsol against r²SCAN": {"on_each_member's_sign": {"agree": 11, "disagree": 0}, "on_each_pair's_order": {"agree": 49, "disagree": 0, "too_close_to_tell": 6}, "mean_difference": -0.02, "mean_absolute_difference_as_percent_of_the_mean_size": 6.3, "mean_absolute_difference_in_changes_between_members_as_percent_of_their_mean_size": 12.3}, "RPBE against r²SCAN": {"on_each_member's_sign": {"agree": 11, "disagree": 0}, "on_each_pair's_order": {"agree": 48, "disagree": 1, "too_close_to_tell": 6}, "mean_difference": 0.162, "mean_absolute_difference_as_percent_of_the_mean_size": 19.3, "mean_absolute_difference_in_changes_between_members_as_percent_of_their_mean_size": 17.0}}}, {"quantity": "migration barrier in the easiest direction less the perfect crystal's, in eV", "methods_and_checks": ["r²SCAN forms and saddles in the DFT code, from a learned potential's search, with the other methods as single points on those structures, scaled to their own lattices. They're at 0 K, with one defect in a small periodic cell. Each migration barrier counts from the lowest state in its own cell, so a boundary that binds the mover can have a higher one than the crystal and still carry more. A migration barrier leaves out the cost of forming the defect. No antisites were sought. Too few measurements could be compared to pass or fail our migration barriers in conducting compounds. The mean error of r²SCAN was 1.56 eV for 3 loosely measured activation energies of guests in films of TiN (205% of their size, with all of ours too high). Such measurements disagree widely, and a film may have open gaps between its grains."], "members": [{"member": "Σ3 (111)[1-10] symmetric tilt boundary", "r²SCAN": -0.32, "PBEsol": -0.21, "RPBE": -0.24}, {"member": "Σ5 (210)[001] symmetric tilt boundary", "r²SCAN": -0.99, "PBEsol": -0.96, "RPBE": -0.68}, {"member": "Σ5 (310)[001] symmetric tilt boundary", "r²SCAN": -0.65, "PBEsol": -0.67, "RPBE": -0.7}, {"member": "Σ13 (320)[001] symmetric tilt boundary", "r²SCAN": -0.75, "PBEsol": -0.77, "RPBE": -0.72}, {"member": "Σ17 (410)[001] symmetric tilt boundary", "r²SCAN": -0.95, "PBEsol": -0.7, "RPBE": -0.57}, {"member": "Σ13 (510)[001] symmetric tilt boundary", "r²SCAN": -1.21, "PBEsol": -1.0, "RPBE": -0.78}, {"member": "Σ5 (001) twist boundary", "r²SCAN": -0.83, "PBEsol": -0.87, "RPBE": -0.53}, {"member": "Σ3 (112)[1-10] symmetric tilt boundary", "r²SCAN": -0.77, "PBEsol": -0.69, "RPBE": -0.68}, {"member": "Σ9 (221)[1-10] symmetric tilt boundary", "r²SCAN": -1.27, "PBEsol": -1.1, "RPBE": -1.26}, {"member": "Σ7 (321)[-111] symmetric tilt boundary", "r²SCAN": -0.48, "PBEsol": -0.2, "RPBE": -0.52}, {"member": "Σ11 (113)[1-10] symmetric tilt boundary", "r²SCAN": -1.23, "PBEsol": -1.26, "RPBE": -1.08}], "agreement": {"margin": 0.05, "all methods": {"on_each_member's_sign": {"agree": 11, "disagree": 0}, "on_each_pair's_order": {"agree": 35, "disagree": 8, "too_close_to_tell": 12}}, "PBEsol against r²SCAN": {"on_each_member's_sign": {"agree": 11, "disagree": 0}, "on_each_pair's_order": {"agree": 44, "disagree": 2, "too_close_to_tell": 9}, "mean_difference": 0.0927, "mean_absolute_difference_as_percent_of_the_mean_size": 13.1, "mean_absolute_difference_in_changes_between_members_as_percent_of_their_mean_size": 38.4}, "RPBE against r²SCAN": {"on_each_member's_sign": {"agree": 11, "disagree": 0}, "on_each_pair's_order": {"agree": 37, "disagree": 6, "too_close_to_tell": 12}, "mean_difference": 0.154, "mean_absolute_difference_as_percent_of_the_mean_size": 19.8, "mean_absolute_difference_in_changes_between_members_as_percent_of_their_mean_size": 55.4}}}, {"quantity": "activation energy of that mover's dilute flux in the easiest direction less the perfect crystal's, in eV (with the segregation energy counted)", "methods_and_checks": ["r²SCAN forms and saddles in the DFT code, from a learned potential's search, with the other methods as single points on those structures, scaled to their own lattices. They're at 0 K, with one defect in a small periodic cell. Each migration barrier counts from the lowest state in its own cell, so a boundary that binds the mover can have a higher one than the crystal and still carry more. A migration barrier leaves out the cost of forming the defect. No antisites were sought. Too few measurements could be compared to pass or fail our migration barriers in conducting compounds. The mean error of r²SCAN was 1.56 eV for 3 loosely measured activation energies of guests in films of TiN (205% of their size, with all of ours too high). Such measurements disagree widely, and a film may have open gaps between its grains."], "members": [{"member": "Σ3 (111)[1-10] symmetric tilt boundary", "r²SCAN": -0.54, "PBEsol": -0.38, "RPBE": -0.4}, {"member": "Σ5 (210)[001] symmetric tilt boundary", "r²SCAN": -1.3, "PBEsol": -1.33, "RPBE": -0.98}, {"member": "Σ5 (310)[001] symmetric tilt boundary", "r²SCAN": -1.65, "PBEsol": -1.71, "RPBE": -1.6}, {"member": "Σ13 (320)[001] symmetric tilt boundary", "r²SCAN": -1.72, "PBEsol": -1.8, "RPBE": -1.49}, {"member": "Σ17 (410)[001] symmetric tilt boundary", "r²SCAN": -1.23, "PBEsol": -1.03, "RPBE": -0.65}, {"member": "Σ13 (510)[001] symmetric tilt boundary", "r²SCAN": -1.72, "PBEsol": -1.53, "RPBE": -1.18}, {"member": "Σ5 (001) twist boundary", "r²SCAN": -2.66, "PBEsol": -2.63, "RPBE": -2.15}, {"member": "Σ3 (112)[1-10] symmetric tilt boundary", "r²SCAN": -1.93, "PBEsol": -1.83, "RPBE": -1.65}, {"member": "Σ9 (221)[1-10] symmetric tilt boundary", "r²SCAN": -2.2, "PBEsol": -1.99, "RPBE": -1.91}, {"member": "Σ7 (321)[-111] symmetric tilt boundary", "r²SCAN": -1.61, "PBEsol": -1.44, "RPBE": -1.47}, {"member": "Σ11 (113)[1-10] symmetric tilt boundary", "r²SCAN": -2.13, "PBEsol": -2.23, "RPBE": -1.74}], "agreement": {"margin": 0.05, "all methods": {"on_each_member's_sign": {"agree": 11, "disagree": 0}, "on_each_pair's_order": {"agree": 46, "disagree": 4, "too_close_to_tell": 5}}, "PBEsol against r²SCAN": {"on_each_member's_sign": {"agree": 11, "disagree": 0}, "on_each_pair's_order": {"agree": 50, "disagree": 2, "too_close_to_tell": 3}, "mean_difference": 0.0718, "mean_absolute_difference_as_percent_of_the_mean_size": 7.1, "mean_absolute_difference_in_changes_between_members_as_percent_of_their_mean_size": 22.3}, "RPBE against r²SCAN": {"on_each_member's_sign": {"agree": 11, "disagree": 0}, "on_each_pair's_order": {"agree": 48, "disagree": 3, "too_close_to_tell": 4}, "mean_difference": 0.315, "mean_absolute_difference_as_percent_of_the_mean_size": 18.6, "mean_absolute_difference_in_changes_between_members_as_percent_of_their_mean_size": 32.4}}}]}